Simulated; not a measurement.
{"material": "R-3c AlF₃(0001) on I4₁22 CdAs₂(100)", "family": "junctions of semiconductors and insulators", "design": {"substrate": "CdAs2", "film": "AlF3", "fit": 1}, "method": "One abrupt interface between two stoichiometric slabs in vacuum, at 0 K, with the film strained to the substrate. Indices are on the axes of each space group's standard setting. Each crystal was relaxed beforehand in r²SCAN+rVV10 in VASP. The learned potential PET-MAD ranked its faces and endings, and with D3 chose the arrangement, and but for magnetic metals and some other magnets set the film's thinning and inner displacements and each slab's far face, which DFT holds as they are. r²SCAN+rVV10 in our DFT code (PAW, 480 eV, dipole correction) relaxed up to 6 Å on each side of the interface, and the same atoms of each slab alone, for up to three pairs of endings. The values are those of the pair with the highest work of separation less the cost of its two cuts, which is the potential's less what the bare slabs gain in DFT. Band edges are those of the unstrained bulk crystals in HSE06, plus any spin–orbit shift from r²SCAN in VASP, lined up by the atoms' potentials in each slab's middle, and followed to the interface along any field there.", "check_against_measurements": {"summary": "The valence offsets were compared with published measurements on 103 pairs, whatever face was measured, and the conduction offsets on 40, many of them derived from measured gaps. They were 0.91 and 0.93 eV off (root mean square). Half of the valence offsets were within 0.38 eV, but 19 missed by over 1 eV, and the worst by 3.9 eV. Sorted afterwards, those with a face that is said to be made neutral by a partly filled plane, or with a warning of a field, did no better than predicting no change, and those with a gap of over 6 eV were about 1.2 eV off. The work and the dipole are unchecked. About a fifth of the library was added after this comparison: most of its magnets, ordered alloys and semimetals, every crystal of over 24 atoms, and those with Pr, Nd or a noble gas.", "properties": {"valence offset": {"bar": "missed, with a mean error in a change of 0.92 eV, against a bar of 0.35 and 1.76 for predicting no change", "least_change_taken_as_resolved": "0.95 eV"}, "conduction offset": {"bar": "missed, with a mean error in a change of 0.70 eV, against a bar of 0.35 and 1.42 for predicting no change", "least_change_taken_as_resolved": "0.95 eV"}}}, "known_limit": "Our DFT code often warns that a k-mesh, which is shifted off Γ, lacks the crystal's symmetry. For 107 bulk crystals with that warning, the HSE06 gaps were within 0.1 eV of VASP's. Its effect on the slabs is untested.", "warnings": ["Nothing tests how far the two crystals would react in time, or whether this interface could be grown. Other faces, endings or oxygen contents can give very different values."], "caution": "Some of these results are doubtful; see the notes after them.", "substrate": {"formula": "CdAs2", "space_group": "I4_122", "lattice_lengths_A": [7.997, 7.997, 4.701], "face": "(100)", "cells_in_the_ending": 1, "outer_planes_before_relaxing": "Cd, As at 0.5 Å, As₂ at 2.0 Å (the cut goes through a plane of Cd₂, and leaves it partly filled, with Cd)", "on_the_relaxed_bare_face": "each element's outermost atom lies at a depth of 0.0 Å for Cd and 0.1 Å for As", "hse06_gap_eV": 0.91, "r2scan_rvv10_gap_without_spin_orbit_coupling_eV": 0.6, "spin_orbit_coupling_included": true, "bare_ionisation_energy_eV": 4.5, "bare_electron_affinity_eV": 3.59}, "film": {"formula": "AlF3", "space_group": "R-3c", "lattice_lengths_A": [4.795, 4.795, 12.48], "face": "(0001)", "cells_in_the_ending": 2, "outer_planes_before_relaxing": "F₃, Al₂ at 1.0 Å, F₆ at 2.1 Å", "on_the_relaxed_bare_face": "each element's outermost atom lies at a depth of 0.0 Å for F and 1.4 Å for Al", "note": "The lattice lengths are the unstrained crystal's, and the bare levels the strained film's.", "hse06_gap_eV": 10.75, "r2scan_rvv10_gap_without_spin_orbit_coupling_eV": 9.22, "spin_orbit_coupling_included": false, "bare_ionisation_energy_eV": 14.55, "bare_electron_affinity_eV": 3.81}, "fit": "2 cells of AlF₃(0001) on 1 of CdAs₂(100), with [11-20] along [001], in 37.6 Å² and 108 atoms; the film is strained by −2.0% and −3.7% in the plane and +1.4% along its normal", "values": {"valence_offset_eV": -7.05, "conduction_offset_eV": 2.79, "work_of_separation_J_per_m2": 0.67, "shortest_distance_across_A": 2.21, "interface_dipole_eV": 3.0, "alignment": "straddling (type I), with the lower conduction edge in CdAs₂ and the higher valence edge in CdAs₂"}, "standard_errors": {}, "definitions": {"valence_offset_eV": "The film's valence edge less the substrate's.", "conduction_offset_eV": "The film's conduction edge less the substrate's.", "work_of_separation_J_per_m2": "The energy to part the interface into two relaxed slabs, with the film still strained.", "shortest_distance_across_A": "The shortest distance between an atom of the substrate and one of the film.", "interface_dipole_eV": "How far joining raises the film's levels against the substrate's, from where a common vacuum level puts them."}, "search": ["the learned potential PET-MAD, with D3's dispersion, relaxed 64 placings of 2 pairs of endings, and has a work of separation of 0.76 J/m² for this one", "CdAs₂ ends, before relaxing and in one cell of its face, in Cd, As at 0.5 Å, As₂ at 2.0 Å (the cut goes through a plane of Cd₂, and leaves it partly filled, with Cd)", "AlF₃(0001) is made neutral by a partly filled outer plane, and ends, before relaxing and in 2 cells of its face, in F₃, Al₂ at 1.0 Å, F₆ at 2.1 Å"], "other_endings": ["in the same DFT with AlF₃ ending in F, Al at 1.0 Å, F₅ at 2.1 Å, which ranks 0.02 J/m² behind: valence offset −7.43 eV, conduction offset +2.41 eV, dipole +1.41 eV and work of separation 0.60 J/m², with a bare ionisation energy of 13.35 eV for AlF₃ and F–Cd nearest across (its joined cell's furthest atom, of F, moved 2.07 Å; less sure, for a rearranged joined cell and a rearranged bare slab)"], "bonding": "shortest distance across 2.21 Å (F–Cd, the film's atom first); contacts within 1.17 times their covalent radii and 0.7 Å of both atoms' shortest: F–Cd 5.3 per nm² at 2.21–2.32 Å, Al–As 2.7 per nm² at 2.52 Å", "structure": {"cell_A": [[4.701, 0.0, 0.0], [0.0, 7.997, 0.0], [0.0, 0.0, 57.6]], "symbols": "Cd As As As As Cd Cd As As As As Cd Cd As As As As Cd Cd As As As As Cd Cd As As As As Cd Cd As As As As Cd F F F Al Al F F F F F F Al Al F F F F F F Al Al F F F F F F Al Al F F F F F F Al Al F F F F F F Al Al F F F F F F Al Al F F F F F F Al Al F F F F F F Al Al F F F", "substrate_atoms": 36, "positions_from_the_learned_potential_A": [[0.08, 0.51, 6.95], [1.99, 2.21, 7.04], [0.59, 3.61, 8.48], [2.85, 0.55, 8.65], [4.16, 2.1, 10.05], [2.3, 4.06, 10.46], [1.09, 0.09, 10.73], [4.11, 5.99, 11.09], [2.94, 7.51, 12.59], [0.59, 4.48, 12.59], [1.76, 6.0, 14.1], [4.7, 0.0, 14.59], [3.53, 4.0, 14.59], [1.76, 2.0, 15.07], [0.59, 3.51, 16.58], [2.94, 0.48, 16.58], [4.11, 2.0, 18.1], [2.35, 4.0, 18.58], [1.18, 0.0, 18.58], [4.11, 6.0, 19.07], [2.94, 7.51, 20.58], [0.59, 4.48, 20.58], [1.76, 6.0, 22.1], [4.7, 0.0, 22.58], [3.53, 4.0, 22.58], [1.76, 2.0, 23.07], [0.59, 3.51, 24.58], [2.94, 0.48, 24.58], [4.13, 2.0, 26.08], [2.47, 4.14, 26.38], [1.28, 0.11, 26.81], [4.09, 6.17, 27.08], [3.01, 7.56, 28.78], [0.65, 4.51, 28.34], [1.78, 5.86, 30.02], [3.42, 3.81, 29.9], [1.5, 7.91, 50.65], [4.3, 2.22, 50.09], [2.88, 4.43, 50.45], [1.25, 7.82, 49.06], [3.64, 3.54, 49.29], [2.65, 2.55, 48.17], [0.38, 3.64, 48.15], [0.66, 1.1, 48.06], [0.32, 6.58, 48.29], [2.74, 7.54, 48.21], [3.08, 5.01, 48.08], [1.25, 2.5, 47.08], [3.61, 6.37, 47.11], [4.5, 2.29, 46.03], [2.15, 1.31, 46.03], [1.84, 3.8, 46.02], [2.15, 6.28, 46.05], [4.53, 5.3, 46.01], [4.16, 7.77, 46.08], [3.61, 1.12, 44.98], [1.27, 5.13, 44.96], [0.37, 3.98, 43.92], [2.72, 4.94, 43.92], [3.06, 2.47, 43.92], [2.72, 7.98, 43.92], [0.37, 0.94, 43.92], [0.71, 6.47, 43.92], [3.62, 3.8, 42.87], [1.27, 7.8, 42.87], [2.18, 3.61, 41.81], [4.52, 2.65, 41.82], [4.18, 5.14, 41.82], [4.53, 7.6, 41.81], [2.17, 6.65, 41.82], [1.83, 1.14, 41.82], [1.27, 2.47, 40.76], [3.62, 6.46, 40.76], [2.72, 5.32, 39.7], [0.37, 6.27, 39.71], [0.71, 3.8, 39.7], [0.37, 1.32, 39.7], [2.72, 2.28, 39.71], [3.06, 7.8, 39.7], [1.27, 5.13, 38.65], [3.62, 1.13, 38.65], [4.53, 4.94, 37.59], [2.17, 3.99, 37.6], [1.83, 6.47, 37.6], [2.18, 0.94, 37.59], [4.52, 7.99, 37.6], [4.18, 2.47, 37.6], [3.63, 3.81, 36.56], [1.25, 7.8, 36.57], [0.36, 6.65, 35.46], [2.68, 7.62, 35.48], [3.05, 5.13, 35.45], [2.76, 2.64, 35.5], [0.4, 3.65, 35.48], [0.7, 1.14, 35.49], [3.58, 6.5, 34.46], [1.32, 2.46, 34.47], [2.13, 6.3, 33.27], [4.44, 5.39, 33.3], [4.1, 7.82, 33.39], [4.56, 2.36, 33.42], [2.19, 1.32, 33.38], [1.95, 3.83, 33.4], [1.2, 5.06, 32.39], [3.71, 1.25, 32.36], [0.15, 0.71, 31.25], [0.4, 3.86, 31.46], [2.82, 2.19, 31.2]], "relaxed_positions_A": [[0.08, 0.51, 6.95], [1.99, 2.21, 7.04], [0.59, 3.61, 8.48], [2.85, 0.55, 8.65], [4.16, 2.1, 10.05], [2.3, 4.06, 10.46], [1.09, 0.09, 10.73], [4.11, 5.99, 11.09], [2.94, 7.51, 12.59], [0.59, 4.48, 12.59], [1.76, 6.0, 14.1], [4.7, 0.0, 14.59], [3.53, 4.0, 14.59], [1.76, 2.0, 15.07], [0.59, 3.51, 16.58], [2.94, 0.48, 16.58], [4.11, 2.0, 18.1], [2.35, 4.0, 18.58], [1.18, 0.0, 18.58], [4.11, 6.0, 19.07], [2.94, 7.51, 20.58], [0.59, 4.48, 20.58], [1.76, 6.0, 22.1], [4.7, 0.0, 22.58], [3.53, 4.0, 22.58], [1.76, 2.0, 23.07], [0.59, 3.51, 24.58], [2.94, 0.48, 24.58], [4.12, 2.0, 26.1], [2.45, 4.14, 26.37], [1.28, 0.13, 26.81], [4.08, 6.15, 27.06], [3.02, 7.56, 28.78], [0.61, 4.48, 28.36], [1.63, 5.98, 30.02], [3.34, 3.96, 29.94], [1.53, 7.91, 50.64], [4.33, 2.22, 50.08], [2.91, 4.43, 50.44], [1.28, 7.82, 49.04], [3.67, 3.54, 49.27], [2.68, 2.55, 48.15], [0.41, 3.64, 48.14], [0.69, 1.1, 48.04], [0.35, 6.58, 48.28], [2.77, 7.54, 48.19], [3.11, 5.01, 48.07], [1.28, 2.5, 47.06], [3.64, 6.37, 47.09], [4.53, 2.29, 46.01], [2.18, 1.31, 46.01], [1.87, 3.8, 46.0], [2.18, 6.28, 46.03], [4.56, 5.3, 46.0], [4.19, 7.77, 46.07], [3.64, 1.12, 44.97], [1.3, 5.13, 44.95], [0.4, 3.98, 43.9], [2.75, 4.94, 43.91], [3.09, 2.47, 43.91], [2.75, 7.98, 43.9], [0.4, 0.94, 43.91], [0.74, 6.47, 43.91], [3.65, 3.8, 42.85], [1.3, 7.8, 42.85], [2.21, 3.61, 41.79], [4.55, 2.66, 41.8], [4.21, 5.14, 41.8], [4.56, 7.6, 41.79], [2.2, 6.65, 41.8], [1.86, 1.14, 41.8], [1.3, 2.47, 40.74], [3.65, 6.46, 40.74], [2.75, 5.32, 39.69], [0.4, 6.27, 39.69], [0.74, 3.8, 39.69], [0.4, 1.32, 39.69], [2.75, 2.28, 39.69], [3.09, 7.8, 39.69], [1.3, 5.13, 38.64], [3.65, 1.14, 38.64], [4.56, 4.94, 37.58], [2.2, 3.99, 37.58], [1.86, 6.47, 37.59], [2.21, 0.94, 37.58], [4.55, 7.99, 37.58], [4.21, 2.47, 37.59], [3.66, 3.81, 36.53], [1.28, 7.8, 36.53], [0.37, 6.67, 35.46], [2.71, 7.61, 35.46], [3.09, 5.13, 35.45], [2.78, 2.64, 35.49], [0.43, 3.64, 35.48], [0.74, 1.15, 35.49], [3.61, 6.5, 34.4], [1.35, 2.47, 34.43], [2.18, 6.27, 33.26], [4.51, 5.39, 33.31], [4.12, 7.82, 33.35], [4.56, 2.35, 33.44], [2.22, 1.31, 33.38], [1.96, 3.82, 33.4], [1.24, 5.04, 32.33], [3.74, 1.27, 32.32], [0.21, 0.77, 31.24], [0.37, 3.83, 31.48], [2.83, 2.21, 31.2]], "largest_force_eV_per_A": 0.068}, "notes_on_the_results": {"warnings": ["CdAs₂'s bare levels, and so the dipole, are those of its partly filled plane, and may be far from a real surface's. So may the line-up, where the crystals hardly bond.", "AlF₃'s bare levels, and so the dipole, are those of its partly filled plane, and may be far from a real surface's. So may the line-up, where the crystals hardly bond.", "Alone, the slab of AlF₃ has rearranged, moving an atom of F by 1.7 Å. Its bare levels are that slab's, and the work is measured against it."]}, "run_times": ["structure search with the learned potential PET-MAD and D3 (108 atoms): 408 s on 16 vCPUs (Intel Xeon).", "r²SCAN+rVV10 potentials and edges of a bulk crystal in our DFT code, 2 runs (6 to 8 atoms): 7 to 9 s each on 16 vCPUs (AMD EPYC).", "HSE06 band edges of a bulk crystal in our DFT code, 2 runs (6 to 8 atoms): 10 to 24 s each on 16 vCPUs (AMD EPYC, Intel Xeon).", "r²SCAN+rVV10 relaxation of a slab in our DFT code, 5 runs (36 to 108 atoms): 54 to 489 s each on 16 vCPUs (AMD EPYC, Intel Xeon).", "r²SCAN+rVV10 single point of a slab in our DFT code, 5 runs (36 to 108 atoms): 30 to 340 s each on 16 vCPUs (AMD EPYC, Intel Xeon)."]}